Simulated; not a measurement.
{"series": "Adsorption of the hydrides of C, N, O and F on hydroxylated hexagonal La₂O₃(0001), with 10.0 OH per nm², beyond DFT", "what_changes": "the element", "about": "These values are gathered from the members' own records, and the series may have further members that aren't given here. A pair of members is compared in the methods that have both. The methods disagree on it if two put it in opposite orders, each by more than any stated margin, and it's otherwise too close to tell if one is within that margin. Signs are counted likewise. A percentage is null where the mean size is within the margin. Agreement between methods doesn't show that they're right.", "quantities": [{"quantity": "adsorption energy, in eV", "methods_and_checks": ["Plane-wave PAW DFT, with one adsorbate in a periodic slab's cell. A learned potential proposed the poses, r²SCAN+rVV10 relaxed the best, and the other functionals took its lowest structure, which they relaxed again on metals and left as it was elsewhere, so another form may be lower in them. Each value is for the lowest structure found in which the adsorbate stays whole, counted from the clean slab and the free adsorbate, and is negative for binding. A member that reacted in every start, or in effect in its lowest structure, is missing. Reactions weren't searched for and no barrier was calculated, so a member with no remark on a lower product may be only metastable too. Members can also differ in their cell, as each one's coverage shows, and unlike surfaces in their slab's thickness and in how fully they're ended. The methods beyond DFT are single points on r²SCAN+rVV10's structures. The RPA takes the whole slab and PBEsol's orbitals, and rSE adds renormalised single excitations. A CCSD(T)-corrected value is RPA+rSE's on the slab, or failing that r²SCAN+rVV10's, plus CCSD(T)'s difference from it on a capped cluster."], "members": [{"member": "NH3", "note": "0.8 per nm²; N bonded to the surface's La at 2.77 Å, hydrogen-bonded, with 1 La–O bond of the slab opened; counted from a metastable form of the clean slab; in r²SCAN+rVV10 its class is unchecked against measurements; in RPA+rSE its class is unchecked against measurements", "RPA+rSE": -0.66, "RPA": -0.55, "r²SCAN+rVV10": -0.69, "rev-vdW-DF2": -0.59, "RPBE-D3": -0.59, "HSE06-D3": -0.7, "ωB97M-V": -0.64}, {"member": "H2O", "note": "0.8 per nm²; O bonded to the surface's La at 2.81 Å, hydrogen-bonded; counted from a metastable form of the clean slab; in r²SCAN+rVV10 its class is unchecked against measurements; in RPA+rSE its class is unchecked against measurements", "RPA+rSE": -0.86, "RPA": -0.74, "r²SCAN+rVV10": -0.96, "rev-vdW-DF2": -0.85, "RPBE-D3": -0.74, "HSE06-D3": -0.91, "ωB97M-V": -0.85}, {"member": "HF", "note": "0.8 per nm²; hydrogen-bonded; counted from a metastable form of the clean slab; the search also met a lower product of a reaction, at -1.75 eV in r²SCAN+rVV10; in r²SCAN+rVV10 its class is unchecked against measurements; in RPA+rSE its class is unchecked against measurements", "RPA+rSE": -0.98, "RPA": -0.85, "r²SCAN+rVV10": -1.08, "rev-vdW-DF2": -1.01, "RPBE-D3": -0.99, "HSE06-D3": -1.05, "ωB97M-V": -0.96}], "agreement": {"margin": 0.05, "all methods": {"on_each_member's_sign": {"agree": 3, "disagree": 0}, "on_each_pair's_order": {"agree": 3, "disagree": 0}}, "RPA against RPA+rSE": {"on_each_member's_sign": {"agree": 3, "disagree": 0}, "on_each_pair's_order": {"agree": 3, "disagree": 0}, "mean_difference": 0.12, "mean_absolute_difference_as_percent_of_the_mean_size": 14.4, "mean_absolute_difference_in_changes_between_members_as_percent_of_their_mean_size": 6.3}, "r²SCAN+rVV10 against RPA+rSE": {"on_each_member's_sign": {"agree": 3, "disagree": 0}, "on_each_pair's_order": {"agree": 3, "disagree": 0}, "mean_difference": -0.0767, "mean_absolute_difference_as_percent_of_the_mean_size": 9.2, "mean_absolute_difference_in_changes_between_members_as_percent_of_their_mean_size": 21.9}, "rev-vdW-DF2 against RPA+rSE": {"on_each_member's_sign": {"agree": 3, "disagree": 0}, "on_each_pair's_order": {"agree": 3, "disagree": 0}, "mean_difference": 0.0167, "mean_absolute_difference_as_percent_of_the_mean_size": 4.4, "mean_absolute_difference_in_changes_between_members_as_percent_of_their_mean_size": 31.3}, "RPBE-D3 against RPA+rSE": {"on_each_member's_sign": {"agree": 3, "disagree": 0}, "on_each_pair's_order": {"agree": 3, "disagree": 0}, "mean_difference": 0.06, "mean_absolute_difference_as_percent_of_the_mean_size": 8.0, "mean_absolute_difference_in_changes_between_members_as_percent_of_their_mean_size": 40.6}, "HSE06-D3 against RPA+rSE": {"on_each_member's_sign": {"agree": 3, "disagree": 0}, "on_each_pair's_order": {"agree": 3, "disagree": 0}, "mean_difference": -0.0533, "mean_absolute_difference_as_percent_of_the_mean_size": 6.4, "mean_absolute_difference_in_changes_between_members_as_percent_of_their_mean_size": 9.4}, "ωB97M-V against RPA+rSE": {"on_each_member's_sign": {"agree": 3, "disagree": 0}, "on_each_pair's_order": {"agree": 3, "disagree": 0}, "mean_difference": 0.0167, "mean_absolute_difference_as_percent_of_the_mean_size": 2.0, "mean_absolute_difference_in_changes_between_members_as_percent_of_their_mean_size": 3.1}}}]}